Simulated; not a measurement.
{"material": "amorphous Sr₅₂Si₃₆Y₁₂ oxide", "family": "silicate, aluminate and oxynitride glasses", "design": {"Al": 0, "Mg": 0, "Sr": 52, "La": 0, "Y": 12, "Sc": 0, "Ta": 0, "Ti": 0, "nitrogen": 0}, "nominal_atomic_percent": {"Sr": 21.49, "Si": 14.88, "Y": 4.96, "O": 58.68}, "method": "One small cell of this glass, which a learned potential quenched from the melt. r²SCAN in the DFT code relaxed the atoms without spin, in a cell whose volume the potential had set, and HSE06 was run on the result. A gap lies between a cell's highest filled and lowest empty levels at Γ, so tail and defect states count. The formation energy is from the elements' crystals and O₂ and N₂ molecules, with no correction. The quench is many orders of magnitude faster than any real melt's, and the glass has no hydrogen or pores, so a deposited film may be denser or lighter. This composition may crystallise or unmix when it is really melted.", "check_against_measurements": "None of these values has been checked against measurements.", "atoms_in_the_cell": {"O": 47, "Si": 12, "Sr": 17, "Y": 4}, "shows_crystalline_order": false, "formation_energy_ev_per_atom": -3.257, "r2scan_gap_ev": 3.773, "hse06_gap_ev": 4.735, "relaxation": {"converged": true, "steps": 8, "energy_change_ev": -0.129, "largest_force_left_ev_per_angstrom": 0.02}, "structure_from_the_learned_potential": {"cubic_cell_side_angstrom": 10.739, "positions_angstrom": {"O": [[2.094, 7.903, 4.286], [9.187, 8.012, 6.294], [3.831, 8.705, 9.403], [8.694, 10.513, 5.436], [7.18, 4.232, 0.553], [4.558, 3.849, 4.86], [10.137, 2.683, 7.751], [4.65, 1.346, 4.031], [7.339, 5.018, 3.048], [5.401, 3.251, 8.499], [8.349, 4.568, 8.462], [1.73, 4.535, 5.754], [0.981, 9.199, 1.019], [5.234, 8.81, 6.611], [1.14, 9.254, 6.493], [6.001, 6.342, 7.376], [7.691, 1.998, 8.156], [1.784, 0.999, 0.886], [1.461, 10.266, 9.37], [3.459, 1.946, 6.46], [7.433, 0.605, 2.561], [10.528, 9.044, 4.145], [8.053, 8.402, 3.854], [8.293, 3.587, 6.019], [0.202, 2.928, 4.226], [5.394, 0.596, 8.491], [0.622, 5.03, 8.432], [4.272, 5.537, 10.13], [1.892, 10.668, 4.481], [7.594, 6.937, 9.945], [10.279, 5.622, 4.684], [3.496, 6.621, 6.521], [5.215, 1.138, 1.113], [5.451, 9.54, 2.403], [9.041, 3.193, 2.043], [10.373, 3.497, 10.254], [5.992, 1.856, 6.177], [1.609, 4.931, 3.239], [1.807, 2.672, 8.689], [4.267, 5.764, 2.156], [9.329, 5.799, 1.347], [10.035, 0.241, 10.729], [5.413, 6.876, 4.786], [2.051, 6.205, 0.699], [3.243, 3.689, 0.948], [7.14, 10.074, 0.346], [0.057, 7.632, 9.122]], "Si": [[8.268, 4.601, 1.769], [1.317, 9.225, 4.862], [5.031, 7.205, 6.377], [9.077, 8.987, 5.006], [8.598, 3.268, 7.536], [3.437, 5.311, 0.786], [6.045, 1.903, 7.838], [0.662, 4.462, 4.512], [0.88, 10.622, 0.12], [6.261, 10.71, 1.57], [4.578, 2.286, 5.347], [0.428, 3.475, 8.847]], "Sr": [[5.345, 3.332, 2.393], [6.233, 10.165, 4.744], [3.652, 1.82, 10.088], [6.159, 8.868, 9.129], [10.06, 9.677, 8.123], [0.84, 3.181, 1.626], [0.466, 6.944, 2.582], [8.637, 2.103, 4.189], [3.359, 10.105, 7.502], [3.254, 10.668, 2.553], [9.112, 9.613, 1.78], [1.17, 1.775, 6.081], [7.847, 5.905, 5.378], [3.305, 4.418, 7.688], [0.699, 6.736, 6.692], [8.316, 1.957, 10.739], [6.262, 7.179, 2.344]], "Y": [[6.339, 5.27, 9.358], [3.427, 5.752, 4.358], [2.002, 7.995, 10.087], [9.589, 5.939, 9.828]]}}, "structure_relaxed_by_dft": {"cubic_cell_side_angstrom": 10.739, "positions_angstrom": {"O": [[2.084, 7.865, 4.294], [9.184, 7.981, 6.292], [3.817, 8.777, 9.453], [8.725, 10.487, 5.444], [7.238, 4.273, 0.511], [4.538, 3.851, 4.895], [10.153, 2.712, 7.698], [4.65, 1.372, 4.011], [7.352, 5.007, 3.036], [5.386, 3.262, 8.48], [8.366, 4.61, 8.384], [1.747, 4.538, 5.73], [1.035, 9.222, 1.037], [5.154, 8.852, 6.597], [1.132, 9.245, 6.468], [5.963, 6.437, 7.414], [7.692, 2.032, 8.152], [1.821, 1.016, 0.841], [1.393, 10.247, 9.363], [3.437, 1.92, 6.434], [7.451, 0.599, 2.573], [10.513, 8.982, 4.133], [8.013, 8.399, 3.883], [8.279, 3.547, 5.975], [0.214, 2.908, 4.24], [5.423, 0.601, 8.495], [0.674, 5.014, 8.431], [4.348, 5.664, 10.221], [1.868, 10.633, 4.42], [7.644, 6.958, 9.904], [10.279, 5.589, 4.694], [3.462, 6.644, 6.54], [5.254, 1.16, 1.115], [5.451, 9.572, 2.44], [9.057, 3.191, 2.028], [10.357, 3.496, 10.214], [5.98, 1.852, 6.17], [1.594, 4.912, 3.223], [1.819, 2.643, 8.684], [4.251, 5.757, 2.219], [9.369, 5.784, 1.347], [10.045, 0.268, 0.084], [5.386, 6.884, 4.814], [2.053, 6.198, 0.717], [3.27, 3.716, 0.914], [7.114, 10.041, 0.37], [0.07, 7.598, 9.117]], "Si": [[8.289, 4.603, 1.763], [1.306, 9.196, 4.841], [4.989, 7.244, 6.386], [9.071, 8.957, 5.005], [8.606, 3.278, 7.494], [3.455, 5.341, 0.813], [6.047, 1.918, 7.833], [0.669, 4.443, 4.505], [0.888, 10.632, 0.127], [6.271, 10.72, 1.59], [4.567, 2.281, 5.345], [0.447, 3.461, 8.824]], "Sr": [[5.335, 3.347, 2.414], [6.24, 10.196, 4.78], [3.694, 1.828, 10.091], [6.121, 8.859, 9.129], [10.04, 9.592, 8.122], [0.846, 3.201, 1.572], [0.48, 6.924, 2.59], [8.651, 2.09, 4.16], [3.319, 10.122, 7.559], [3.25, 10.652, 2.519], [9.082, 9.544, 1.742], [1.16, 1.703, 6.061], [7.836, 5.885, 5.409], [3.297, 4.396, 7.647], [0.68, 6.702, 6.692], [8.315, 1.983, 10.731], [6.212, 7.193, 2.466]], "Y": [[6.363, 5.311, 9.344], [3.389, 5.762, 4.392], [2.02, 7.979, 10.112], [9.596, 5.912, 9.821]]}}, "run_times": ["a learned potential's quench at 7 K/ps in LAMMPS, 4 melts to a run, 4 runs (399 to 402 atoms): 3,106 to 3,152 s each on 4 vCPUs (AMD EPYC).", "a learned potential's quench of 6 small cells in LAMMPS (80 atoms): 171 s on 4 vCPUs (AMD EPYC).", "r²SCAN relaxation, 6 runs (80 to 82 atoms): 47 to 79 s each on 16 vCPUs (AMD EPYC, Intel Xeon).", "r²SCAN single point, 6 runs (80 to 82 atoms): 11 to 24 s each on 16 vCPUs (Intel Xeon).", "HSE06 single point, 6 runs (80 to 82 atoms): 19 to 65 s each on 16 vCPUs (AMD EPYC, Intel Xeon)."]}